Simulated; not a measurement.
{"title": "Ge dissolved in NiSi₂", "series": ["Ge in silicides, between the sites", "Ge in silicides, on a metal's site", "Ge in silicides, on a non-metal's site", "Guests in NiSi₂, between the sites", "Guests in NiSi₂, on the Ni site", "Guests in NiSi₂, on the Si site"], "method": "Plane-wave PAW DFT in our DFT code, in a neutral periodic cell of the ideal crystal, of fixed size, at 0 K, with no zero-point energy or spin–orbit coupling. The learned potential PET-MAD-S 1.6 proposed starting structures, and gives none of the values. r²SCAN relaxed them with quicker settings: a 2×2×2 k-mesh, a smearing of 0.2 eV, coarser grids, larger cores for a host's late metals, and plane waves that fade out around 390 eV. r²SCAN's energies are single points at those structures, on a 5×5×5 mesh (interpolated from a coarser one) with that cutoff at 510 eV and a search for lower electronic and magnetic states, and are extrapolated from a smearing of 0.1 eV to none. PBEsol, RPBE and optB86b-vdW gave single points on the coarse mesh, with spin only where r²SCAN has moments and with those structures stretched to each one's own lattice, and take r²SCAN's correction for the mesh.", "definitions": "A solution energy is that of putting one guest atom in the crystal, and is positive where that costs energy. The guest comes from diamond-cubic Ge. A removed host atom goes to a reservoir at either of two limits. Each is where the host meets that pure element (face-centred cubic Ni; diamond-cubic Si) or, if that comes first, where the other element's vacancies cost nothing. Each method has its own limits, which are named as in r²SCAN. These are outer bounds, which ignore antisites, the host's other compounds and any that the guest would form. A relaxation volume is by how much the defect would swell a free crystal, from the cell's pressure. The strain energy is roughly what that swelling would take off the solution energy, and hasn't been taken off. A route's highest saddle includes the making of any vacancy, and so is its activation energy in equilibrium, along its easiest direction. Routes and sites that aren't listed aren't compared, and may be lower.", "known_errors": "These solution energies haven't been checked against measurements. Interstitials' barriers in compounds haven't been checked against measurements. In tests, a final mesh 1.6 times as dense moved 9 solution energies by 0.03 eV on average (0.9% of their size, and 0.06 eV at most). Cells of twice the size moved 15 solution energies by 0.05 eV on average (1.4% of their size, and 0.19 eV at most). VASP in our DFT code's place moved 9 solution energies by 0.01 eV on average (0.3% of their size, and 0.03 eV at most).", "host": {"name": "NiSi₂", "structure": "fluorite", "space_group": "Fm-3m (225)", "r²SCAN lattice constants, Å": [5.386, 5.386, 5.386], "r²SCAN bulk modulus, GPa": 161, "supercell": "192 sites, at least 15.23 Å from their images", "formation energy, eV per atom": {"r²SCAN": -0.35, "PBEsol": -0.45, "RPBE": -0.31, "optB86b-vdW": -0.33}, "r²SCAN mean Bader charges, e": {"Ni": -0.97, "Si": 0.49}, "r²SCAN chemical potentials, in eV from the pure elements'": {"Ni-rich (where Si vacancies cost nothing)": {"Ni": -0.71, "Si": -0.17}, "Si-rich": {"Ni": -1.05, "Si": 0.0}}}, "sites": {"on the Ni site": {"solution energy, eV": {"against pure Ni": {"r²SCAN": 4.35, "PBEsol": 3.86, "RPBE": 3.6, "optB86b-vdW": 3.69}, "Ni-rich (where Si vacancies cost nothing)": {"r²SCAN": 3.64, "PBEsol": 3.86, "RPBE": 3.6, "optB86b-vdW": 3.69}, "Si-rich": {"r²SCAN": 3.3, "PBEsol": 2.51, "RPBE": 2.66, "optB86b-vdW": 2.71}}, "agreement": "r²SCAN, PBEsol, RPBE and optB86b-vdW put its value against pure Ni from 3.60 to 4.35 eV, a spread of 17% of r²SCAN's value.", "in r²SCAN": {"guest's nearest atoms' distances, Å": {"Si": [2.5, 2.5, 2.5, 2.5, 2.5, 2.5, 2.5, 2.5]}, "guest's Bader charge, e": -0.28, "guest's Bader volume, Å³": 15.5, "guest's moment, μB": 0.0, "relaxation volume, Å³": 15.9, "those distances in the perfect crystal, Å": {"Si": [2.33, 2.33, 2.33, 2.33, 2.33, 2.33, 2.33, 2.33]}, "guest's distance from the site, Å": 0.0, "largest move of a host atom, Å": 0.17, "strain energy of the fixed cell, eV": 0.05, "atoms around the guest (x y z from it, Å)": "Si -1.44 -1.44 1.44; Si 1.44 1.45 1.44; Si 1.45 -1.44 1.44; Si -1.44 -1.44 -1.45; Si 1.44 -1.44 -1.45; Si -1.44 1.45 1.44; Si 1.44 1.44 -1.44; Si -1.44 1.44 -1.45"}}, "on the Si site": {"solution energy, eV": {"against pure Si": {"r²SCAN": 0.54, "PBEsol": 0.49, "RPBE": 0.44, "optB86b-vdW": 0.4}, "Ni-rich (where Si vacancies cost nothing)": {"r²SCAN": 0.37, "PBEsol": -0.19, "RPBE": -0.03, "optB86b-vdW": -0.09}, "Si-rich": {"r²SCAN": 0.54, "PBEsol": 0.49, "RPBE": 0.44, "optB86b-vdW": 0.4}}, "agreement": "r²SCAN, PBEsol, RPBE and optB86b-vdW put its value against pure Si from 0.40 to 0.54 eV, a spread of 26% of r²SCAN's value.", "in r²SCAN": {"guest's nearest atoms' distances, Å": {"Ni": [2.39, 2.39, 2.39, 2.39], "Si": [2.72, 2.72, 2.72, 2.72, 2.72, 2.72]}, "guest's Bader charge, e": 0.16, "guest's Bader volume, Å³": 14.8, "guest's moment, μB": 0.0, "relaxation volume, Å³": 3.5, "those distances in the perfect crystal, Å": {"Ni": [2.33, 2.33, 2.33, 2.33], "Si": [2.69, 2.69, 2.69, 2.69, 2.69, 2.69]}, "guest's distance from the site, Å": 0.0, "largest move of a host atom, Å": 0.06, "strain energy of the fixed cell, eV": 0.0, "atoms around the guest (x y z from it, Å)": "Ni -1.38 1.38 1.38; Ni 1.38 -1.38 1.38; Ni 1.38 1.38 -1.38; Ni -1.38 -1.38 -1.38; Si 0.00 0.00 -2.72; Si 0.00 -2.72 0.00; Si 2.72 0.00 0.00; Si -2.72 0.00 0.00; Si 0.00 2.72 0.00; Si 0.00 0.00 2.72"}}, "added, as an interstitial": {"solution energy, eV": {"r²SCAN": 4.88, "PBEsol": 4.31, "RPBE": 3.92, "optB86b-vdW": 4.02}, "agreement": "r²SCAN, PBEsol, RPBE and optB86b-vdW put it from 3.92 to 4.88 eV, a spread of 20% of r²SCAN's value.", "in r²SCAN": {"form": "The guest is on a site of Si, 0.2 Å from its centre. An atom of Si (2.4 Å from the guest) stands on a site of Ni. An atom of Ni (3.7 Å from the guest) lies off the sites, 2.08 Å from an atom of Si.", "guest's nearest atoms' distances, Å": {"Ni": [2.37, 2.4, 2.4], "Si": [2.39, 2.63, 2.63, 2.63, 2.92, 2.97, 2.97]}, "guest's Bader charge, e": 0.0, "guest's Bader volume, Å³": 15.7, "guest's moment, μB": 0.0, "relaxation volume, Å³": 29.9, "atoms around the guest (x y z from it, Å)": "Ni -1.31 -1.31 -1.47; Si 1.54 1.54 -0.97; Ni -1.33 1.49 1.34; Ni 1.49 -1.33 1.34; Si 0.11 0.11 2.62; Si 0.11 -2.63 -0.09; Si -2.63 0.11 -0.09; Si -0.08 -0.07 -2.92; Si -0.02 2.97 0.05; Si 2.97 -0.02 0.05", "strain energy of the fixed cell, eV": 0.18}}}, "compared": {"Ni-rich (where Si vacancies cost nothing)": {"lowest of these sites": {"r²SCAN": "Si site", "PBEsol": "Si site", "RPBE": "Si site", "optB86b-vdW": "Si site"}, "each route's highest saddle over the guest on its lowest site, eV": {"as an interstitial": {"r²SCAN": 5.58, "PBEsol": 5.24, "RPBE": 4.92, "optB86b-vdW": 5.08}}}, "Si-rich": {"lowest of these sites": {"r²SCAN": "Si site", "PBEsol": "Si site", "RPBE": "Si site", "optB86b-vdW": "Si site"}, "each route's highest saddle over the guest on its lowest site, eV": {"as an interstitial": {"r²SCAN": 5.42, "PBEsol": 4.57, "RPBE": 4.45, "optB86b-vdW": 4.59}}}}, "run_times": ["r²SCAN relaxation of the perfect supercell, in our DFT code (192 atoms): 103 s on 16 vCPUs (AMD EPYC).", "r²SCAN single points at the full cutoff, on the fine mesh with a search for lower electronic states, and on the coarse mesh, in our DFT code, 5 runs (192 to 193 atoms): 66 to 74 s each on one H100.", "single points in PBEsol, RPBE, optB86b-vdW, in our DFT code, 4 runs (192 to 193 atoms): 13 to 22 s each on one H100.", "relaxations of a reference crystal or molecule in each functional, in our DFT code, 8 runs (1 to 8 atoms): 6 to 21 s each on 8 vCPUs (AMD EPYC).", "a search for single sites' forms with the learned potential PET-MAD-S 1.6, which only proposes structures, 2 runs (192 atoms): 124 to 145 s each on 8 vCPUs (Intel Xeon).", "r²SCAN relaxations of one site, in our DFT code, 2 runs (192 atoms): 113 to 120 s each on 8 vCPUs (AMD EPYC).", "a search for forms and paths with the learned potential PET-MAD-S 1.6, which only proposes structures, 2 runs (193 atoms): 2,548 to 4,390 s each on 16 vCPUs (AMD EPYC, Intel Xeon).", "a stretch of the search for the lowest path, which is many r²SCAN relaxations and elastic bands, in our DFT code (193 atoms): 886 s on one H100."]}